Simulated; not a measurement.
{"formula": "La2MnRh2", "space_group": "Immm", "property": "plasma frequency and Fermi velocity", "method": {"name": "r²SCAN", "program": "The DFT code and BoltzTraP2 26.3.1", "known_error": "In our tests on 28 metals, its plasma frequencies missed the measured ones by 13% in the median and were mostly too high, most of all in the magnets Fe and FeSn, at 1.7 and 2.6 times the measured."}, "notes": ["BoltzTraP2 interpolated the bands from 5578 irreducible k-points. The sums over the Fermi surface are at 300 K, without spin–orbit coupling. The plasma frequency is Drude's, unscreened. All electrons are taken to have one mean free path λ, which isn't calculated. Correlations that make electrons heavier are left out.", "These are the figures of the magnetic order that is given, and can change much with that order.", "The remaining notes are on the crystal's structure and ground state.", "r²SCAN can give a metal moments that are too large, or that the real one lacks, and can choose the wrong order."], "caution": "The crystal's structure or ground state is in some doubt; see the notes after the results.", "structure": {"cell": {"a": 4.302, "b": 5.933, "c": 8.714}, "sites": [["La", "4i", 0, 0, 0.3022], ["Mn", "2b", 0, 0.5, 0.5], ["Rh", "4g", 0, 0.2492, 0]], "relaxed_in": "r²SCAN", "starting_structure": "a guess, made by putting other elements into a known structure and scaling its cell"}, "values": {"plasma_frequency_eV": 2.9, "rms_fermi_velocity_1e5_m_per_s": 3.13, "resistivity_times_mean_free_path_1e-16_ohm_m2": 20.3, "lowest_plasma_frequency_eV": 2.49, "highest_plasma_frequency_eV": 3.34, "resistivity_times_mean_free_path_along_best_axis_1e-16_ohm_m2": 15.9, "resistivity_times_mean_free_path_along_worst_axis_1e-16_ohm_m2": 24.4}, "ground_state": {"method": "r²SCAN", "program": "dft", "energy_above_hull_meV_per_atom": 40, "magnetic_order": "antiferromagnetic"}, "notes_on_the_results": {"notes": ["The plasma frequency is 3.34 eV along c, 2.80 along b and 2.49 along a, with a root mean square of 2.90. On their own k-mesh, these sums have 0.73 states per eV and atom at the Fermi level.", "The resistivity times λ is 15.9 × 10⁻¹⁶ Ω m² along c, 22.6 along b and 24.4 along a, with a harmonic mean of 20.3.", "The remaining notes are on the crystal's structure and ground state.", "In its magnetic order, a distortion strains the crystal by up to 0.5% and shifts atoms by up to 0.02 Å, which is averaged out in the structure that is given."]}, "run_times": {"this_property": ["r²SCAN single point with band energies, 22 runs (10 atoms, 384 k-points, spin-polarised): from 26 s (bands at 109 k-points) to 98 s (bands at 519 k-points) on 16 vCPUs (AMD EPYC), summing to 27 min.", "BoltzTraP2, band interpolation and Boltzmann transport, 4 runs (10 atoms, 14 bands): from 3 s (109 irreducible k-points) to 17 s (2,076 irreducible k-points) on 4 vCPUs (Intel Xeon), summing to 29 s.", "BoltzTraP2, band interpolation and Boltzmann transport (10 atoms, 14 bands, 5,578 irreducible k-points): 95 s on 32 vCPUs (AMD EPYC).", "Together these used 8.0 vCPU-hours."]}}